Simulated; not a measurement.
{"film": "amorphous In–Ga–Zn oxide (In:Ga:Zn = 1:1:2)", "defect": "one H in an oxygen vacancy", "series": "Single H atoms in oxygen vacancies in amorphous In–Ga–Zn oxide (In:Ga:Zn = 1:1:2), from site to site", "method": "Plane-wave PAW DFT in our DFT code, at the one k-point (¼, ¼, ¼) and at the film's own fixed lattice. r²SCAN found the structures, with the middle of a smooth cutoff at 330 eV in the searches and then at 540 eV. HSE06, DD-PBE0 and HISS are single points at those structures, at 510 eV. DD-PBE0 has 1/ε∞ = 0.28 of exact exchange, by the film's calculated ε∞, and HISS is a double range-separated hybrid. An even number of electrons was relaxed without spin, and then tested for a lower magnetic state in r²SCAN, but in the hybrids only at saddles with a narrow gap. \"HSE06, relaxed\" is no single point, but has each structure converged again in HSE06. At each charge DFT relaxed starting structures about the site, and for a full shell that stayed there a learned potential proposed more. The lowest form at the site was taken, which needn't be the lowest in the cell. Where hops were searched, it then settled, step by step, into any lower minimum that it reaches with its electrons kept, either over less than 0.2 eV or, if that minimum is no hop away, by a way no higher than its lowest hop. Values are for the settled form unless they say otherwise. Only forms with the H on metal were searched, and a hydroxyl beside trapped electrons may lie lower. Further electrons count as the defect's if a metal within 4.2 Å of the H has a good share of them, so their trap may be a new bond beside it. Some starts at −1 moved metals or an O by 1 to 3 Å to make room for one, and how fast such a form arises is unknown. The learned potential followed up only the first round of those starts, and only where that gave a new or lower form. A hop moves an O or H by over 1.5 Å to another site, or changes what an H is bonded to. It keeps any trapped electrons at every minimum and saddle on its way, and in r²SCAN has a barrier back of at least 0.15 eV. Its barrier is r²SCAN's highest saddle over the start, with no zero-point energy or correction for images. Where it has several, those within 0.1 eV of that one were tested too, and some lower ones, as where its prefactor is large. Its rate adds the waiting time over any of them that lengthens the wait by a quarter or more in some method. An untested one may still be the slowest. A rate is along that one way, and counts no time in any minimum but the start. A hop's end may fall further. A single hop may be undone, so these aren't the activation energies of diffusion. Climbing-image nudged elastic bands (NEBs) ran towards the likeliest neighbouring minima. A saddle was sought at each hump, and any that converged was relaxed down both sides, until saddles, or NEBs with no hump, joined the two ends, or a few rounds had run. The lowest hops found are given, with each sort of end in turn. Rates are from harmonic transition-state theory with quantum modes and no thermal expansion, times Skodje and Truhlar's tunnelling factor for a parabolic barrier. A prefactor is one saddle's rate divided by exp(−barrier/kT), so it includes the zero-point energy, which the barrier leaves out. Every method's rate has r²SCAN's prefactor, in which any other mode within 15 cm⁻¹ of zero counts as 15. The modes are the whole cell's, at the lower cutoff. Structures and charges are r²SCAN's. In, Ga and Zn count as bonded to O within 2.65, 2.35 and 2.5 Å, and to H within 2.45, 2.2 and 2.25. A bond to O is broken or made if it passes that by 0.15 Å on both sides. Coordinates are in Å from the O, the vacant site, the H or the middle of two H.", "film's_making": "The film is modelled by 8 cubic, periodic and stoichiometric cells of 162 atoms, with no surface and no hydrogen of their own. A learned potential cooled each from a melt, at 30 K/ps from 1,900 to 700 K, at no pressure. Most compositions were cooled more slowly, but those like this one then tend to crystallise. r²SCAN relaxed the cells to zero pressure, though a cube keeps a shear stress of about 1 GPa, and aged them: it put a vacancy (neutral, and +2) or a proton at each O, or a hydride beside each metal atom, relaxed, undid that and relaxed again, and kept any form that was over 0.04 eV lower with no O–O or metal–metal bond. A wider search can still find lower ones. A sputtered or ALD film isn't made so, and its structure may differ.", "known_errors": "At 34 sites r²SCAN's search was repeated with twice the effort and another seed. Of their 50 lowest barriers, 37 stayed within 0.05 eV. The rest moved by a median of 24%, and three several-fold, mostly as the defect began in another form. At the full cutoff and with opposite finite differences, 12 hops' r²SCAN prefactors moved by 0.08 of a decade (root mean square; 20%), but the harmonic approximation itself wasn't tested. Converged again in cells eight times as large, in r²SCAN at the lower cutoff, 61 barriers moved by 0.10 eV (root mean square; 12% of their mean), and most where the defect rearranges the film widely. Nine more had saddles whose filled level lay over r²SCAN's conduction edge or within 0.3 eV of it, and at least four of those ionised. Even with their electrons kept at the defect, the nine fell by 25% on average (17% in HSE06 at those structures), and two by over 75%. At the same structures, 31 r²SCAN barriers differed in VASP by 0.05 eV (root mean square; 6%). Against the RPA at the same structures, 36 barriers of defects with H were on average 12% lower in r²SCAN, and 7 to 8% in HSE06 and DD-PBE0, while HISS's scattered by 12%. For 24 of bare vacancies, the root mean square difference was 5% in HSE06 and DD-PBE0, 10% in r²SCAN and 14% in HISS.", "lab_check": "We found no measured barrier or rate that is known to be this defect's, so these values are unchecked. Models of films' anneals and transistors' drift that were built on like calculations have missed their tests against measurements.", "cell": {"atoms": "In18 Ga18 Zn36 O90", "side_Å": 12.73, "film's_density_g/cm³": 5.67}, "site": "cell 8, site 130 (InGaZn2), an O that was chosen at random, apart from its cell's others", "charges": [{"charge": "+1", "start": {"vacant_O_site_in_the_perfect_film": {"its_metals_(and_how_many_O_each_has)": "Ga at 1.84 Å (4 O), Zn at 2.01 Å (4 O), Zn at 2.09 Å (5 O), In at 2.26 Å (6 O)", "Bader_charge_e": -1.31, "electron's_potential_energy_over_the_mean_at_O_eV": -0.44}, "hydrogen_is": "H on metal", "hydrogen": [{"nearest_O_Å": 2.637, "its_metals": "Ga at 1.63 Å (3 O), Zn at 1.89 Å (3 O)", "Bader_charge_e": -0.47}]}, "search": "36 relaxations at neighbouring places, 21 NEBs and 28 saddles", "hops": [{"hop": "from H on metal to a hydroxyl", "saddles_on_the_way": 1, "H_moves_Å": [1.95], "film's_change": {"furthest_move": "O by 0.97 Å", "move_over_0.5_Å": "1 O", "bonds_broken": "1 In–O"}, "saddle": {"its_unstable_mode_moves_most": "H", "hydrogen": [{"nearest_O_Å": 1.468, "its_metals": "Ga at 1.76 Å (3 O), In at 2.39 Å (5 O)", "Bader_charge_e": -0.06}], "atoms_within_3.5_Å_of_the_moving_H_xyz": "H 0.00 0.00 0.00; O -1.29 -0.56 0.41; Ga 1.33 0.63 0.97; Zn 1.30 0.23 -1.82; In -0.71 -2.08 -0.95; O 0.42 0.06 2.52; Zn -2.48 0.59 -0.65; Zn -1.45 -0.70 2.33; O -1.80 -0.65 -2.14; O 0.67 -1.54 -2.46; O 1.53 2.49 0.79; O 0.02 -3.28 0.55; O 3.05 0.21 1.54; O -2.64 2.03 0.97", "imaginary_wavenumber_cm⁻¹": 1217}, "end": {"hydrogen_is": "a hydroxyl", "hydrogen": [{"nearest_O_Å": 0.976, "next_O_Å": 2.08, "between_those_O_Å": 2.74, "nearest_O's_metals": "Zn at 2.01 Å (4 O), Zn at 2.06 Å (5 O), In at 2.21 Å (5 O)", "Bader_charge_e": 0.55}], "trapped_electrons": {"of_the_highest_filled_level": "Ga with 3 O has 20% (and gains 0.75 e), Zn with 3 O has 17% (and gains 0.41 e)", "closest_of_those_metals": "Ga–Zn at 2.58 Å, against 3.28 in the perfect film"}}, "end_over_the_start_eV": {"r²SCAN": 0.28, "HSE06": 0.24, "DD-PBE0": 0.27, "HISS": 0.43, "HSE06, relaxed": 0.24}, "barrier_eV": {"r²SCAN": 1.25, "HSE06": 1.29, "DD-PBE0": 1.33, "HISS": 1.52, "HSE06, relaxed": 1.29}, "barrier's_range_across_methods": {"eV": 0.27, "percent_of_their_mean": 20}, "zero-point_change_eV": -0.06, "rates": {"100 °C": {"prefactor_THz": 110.0, "log10_of_the_rate_per_second": {"r²SCAN": -2.9, "HSE06": -3.3, "DD-PBE0": -4.0, "HISS": -6.5, "HSE06, relaxed": -3.4}, "range_in_decades": 3.6, "H's_rate_over_D's": 3.3}, "250 °C": {"prefactor_THz": 41.0, "log10_of_the_rate_per_second": {"r²SCAN": 1.5, "HSE06": 1.2, "DD-PBE0": 0.8, "HISS": -1.0, "HSE06, relaxed": 1.2}, "range_in_decades": 2.6, "H's_rate_over_D's": 2.0}, "400 °C": {"prefactor_THz": 28.0, "log10_of_the_rate_per_second": {"r²SCAN": 4.1, "HSE06": 3.8, "DD-PBE0": 3.5, "HISS": 2.1, "HSE06, relaxed": 3.8}, "range_in_decades": 2.0, "H's_rate_over_D's": 1.7}}}, {"hop": "from H on metal to a hydroxyl", "saddles_on_the_way": 2, "H_moves_Å": [1.98], "film's_change": {"furthest_move": "O by 1.11 Å", "move_over_0.5_Å": "1 O, 1 Ga, 1 Zn and 1 In", "bonds_broken": "1 In–O, 1 Ga–O and 3 Zn–O", "bonds_made": "1 In–O, 1 Ga–O and 1 Zn–O"}, "saddle": {"its_unstable_mode_moves_most": "H", "hydrogen": [{"nearest_O_Å": 1.482, "its_metals": "Ga at 1.74 Å (3 O), Zn at 2.10 Å (3 O), In at 2.35 Å (5 O)", "Bader_charge_e": -0.06}], "atoms_within_3.5_Å_of_the_moving_H_xyz": "H 0.00 0.00 0.00; O -0.33 -1.31 0.60; Ga 0.21 1.47 0.90; Zn 0.25 0.97 -1.85; In -1.82 -1.24 -0.80; O -0.50 -0.75 -2.51; O 1.86 0.98 1.65; O -0.99 1.14 2.29; O 2.66 -1.47 -0.20; In 1.08 -2.89 0.41; O 2.11 0.90 -2.22; Zn 2.87 -0.62 1.50; O -2.78 0.32 -1.90; O 0.44 3.33 0.68; O -3.26 -0.80 0.70; Zn -2.65 0.07 2.28; In -0.05 -1.43 3.19", "imaginary_wavenumber_cm⁻¹": 1223}, "end": {"hydrogen_is": "a hydroxyl", "hydrogen": [{"nearest_O_Å": 0.975, "next_O_Å": 2.42, "between_those_O_Å": 3.0, "nearest_O's_metals": "In at 2.12 Å (5 O), In at 2.18 Å (6 O), In at 2.63 Å (5 O)", "Bader_charge_e": 0.55}], "trapped_electrons": {"of_the_highest_filled_level": "Ga with 3 O has 20% (and gains 0.71 e), Zn with 3 O has 18% (and gains 0.42 e)", "closest_of_those_metals": "Ga–Zn at 2.55 Å, against 3.28 in the perfect film"}}, "end_over_the_start_eV": {"r²SCAN": 0.16, "HSE06": 0.21, "DD-PBE0": 0.25, "HISS": 0.44, "HSE06, relaxed": 0.21}, "barrier_eV": {"r²SCAN": 1.26, "HSE06": 1.44, "DD-PBE0": 1.51, "HISS": 1.78, "HSE06, relaxed": 1.45}, "barrier's_range_across_methods": {"eV": 0.52, "percent_of_their_mean": 35}, "zero-point_change_eV": -0.1, "rates": {"100 °C": {"prefactor_THz": 2700.0, "log10_of_the_rate_per_second": {"r²SCAN": -1.6, "HSE06": -4.1, "DD-PBE0": -5.0, "HISS": -8.6, "HSE06, relaxed": -4.2}, "range_in_decades": 7.0, "H's_rate_over_D's": 3.2}, "250 °C": {"prefactor_THz": 870.0, "log10_of_the_rate_per_second": {"r²SCAN": 2.8, "HSE06": 1.0, "DD-PBE0": 0.4, "HISS": -2.2, "HSE06, relaxed": 1.0}, "range_in_decades": 5.0, "H's_rate_over_D's": 2.0}, "400 °C": {"prefactor_THz": 570.0, "log10_of_the_rate_per_second": {"r²SCAN": 5.3, "HSE06": 4.0, "DD-PBE0": 3.4, "HISS": 1.4, "HSE06, relaxed": 3.9}, "range_in_decades": 3.9, "H's_rate_over_D's": 1.7}}}, {"hop": "H moves among the metals", "saddles_on_the_way": 1, "H_moves_Å": [3.54], "film's_change": {"furthest_move": "O by 1.43 Å", "move_over_0.5_Å": "11 O, 5 Zn, 3 Ga and 1 In", "bonds_broken": "3 In–O, 1 Ga–O and 6 Zn–O", "bonds_made": "3 In–O, 3 Ga–O and 6 Zn–O"}, "saddle": {"its_unstable_mode_moves_most": "H", "hydrogen": [{"nearest_O_Å": 2.469, "its_metals": "Ga at 1.70 Å (4 O)", "Bader_charge_e": -0.49}], "atoms_within_3.5_Å_of_the_moving_H_xyz": "H 0.00 0.00 0.00; Ga 0.31 -1.25 -1.11; Zn 0.20 -1.50 1.85; O -0.19 0.00 -2.46; Zn 0.46 1.69 -1.74; O -0.80 0.02 2.35; O -0.02 -2.51 0.23; O 2.14 -1.03 -1.28; O 1.48 2.38 -0.31; Zn -1.99 0.22 -2.24; Ga 2.30 1.85 1.29; Ga -2.29 1.02 2.04; Ga 3.37 -0.88 0.04", "imaginary_wavenumber_cm⁻¹": 150}, "end": {"hydrogen_is": "H on metal", "hydrogen": [{"nearest_O_Å": 2.502, "its_metals": "Ga at 1.59 Å (3 O), Zn at 1.81 Å (4 O)", "Bader_charge_e": -0.45}]}, "end_over_the_start_eV": {"r²SCAN": 0.49, "HSE06": 0.48, "DD-PBE0": 0.49, "HISS": 0.55, "HSE06, relaxed": 0.5}, "barrier_eV": {"r²SCAN": 3.06, "HSE06": 3.14, "DD-PBE0": 3.16, "HISS": 3.29}, "barrier's_range_across_methods": {"eV": 0.23, "percent_of_their_mean": 7}, "zero-point_change_eV": -0.03, "rates": {"100 °C": {"prefactor_THz": 400.0, "log10_of_the_rate_per_second": {"r²SCAN": -26.8, "HSE06": -27.8, "DD-PBE0": -28.1, "HISS": -29.8}, "range_in_decades": 3.1, "H's_rate_over_D's": 1.2}, "250 °C": {"prefactor_THz": 390.0, "log10_of_the_rate_per_second": {"r²SCAN": -14.9, "HSE06": -15.7, "DD-PBE0": -15.9, "HISS": -17.1}, "range_in_decades": 2.2, "H's_rate_over_D's": 1.2}, "400 °C": {"prefactor_THz": 380.0, "log10_of_the_rate_per_second": {"r²SCAN": -8.4, "HSE06": -8.9, "DD-PBE0": -9.1, "HISS": -10.1}, "range_in_decades": 1.7, "H's_rate_over_D's": 1.1}}, "notes": ["At the saddle, a run in relaxed HSE06 failed."]}]}], "note_on_the_runs": "A run of rough relaxations has up to four, with the time of all and the steps of the longest.", "run_times": ["rough r²SCAN relaxations of a search, in our DFT code, 9 runs (162 atoms): 336 to 491 s each on 8 vCPUs (AMD EPYC).", "rough r²SCAN bands, with their saddles and descents, in our DFT code, 21 runs (162 atoms): 137 to 1,343 s each on 8 vCPUs (AMD EPYC).", "r²SCAN saddle search and single point, in our DFT code, 3 runs (162 atoms): 282 to 364 s each on 8 vCPUs (AMD EPYC).", "single points in HSE06, DD-PBE0, HISS, with the search for lower states, in our DFT code, 6 runs (162 atoms): 37 to 73 s each on one H200.", "HSE06 saddle search and single point, in our DFT code, 2 runs (162 atoms): 28 to 43 s each on one H200.", "r²SCAN relaxation and single point, in our DFT code, 3 runs (162 atoms): 240 to 382 s each on 8 vCPUs (AMD EPYC).", "HSE06 relaxation and single point, in our DFT code, 3 runs (162 atoms): 31 to 36 s each on one H200.", "the whole cell's rough r²SCAN force constants, by finite differences, in our DFT code, 4 runs (162 atoms): 152 to 178 s each on one H200."]}